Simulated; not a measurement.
{"series": "Thermal ALD on W(110) with B2H6", "what_changes": "the metal's precursor", "about": "These values are gathered from the members' own records, and the series may have further members that aren't given here. A pair of members is compared in the methods that have both. The methods disagree on it if two put it in opposite orders, each by more than any stated margin, and it's otherwise too close to tell if one is within that margin. Signs are counted likewise. A percentage is null where the mean size is within the margin. Agreement between methods doesn't show that they're right.", "quantities": [{"quantity": "the lowest temperature at which the film grows, limited or not, in K", "methods_and_checks": ["Our own mean-field simulations of thermal ALD on one face of the film, every 25 °C from 50 to 650 °C, with rate constants from plane-wave DFT: rev-vdW-DF2's structures and vibrations, and each functional's single points. Doses are 10 Pa of the precursor for 2 s and 100 Pa of each co-reactant for 10 s. optB88-vdW is close kin to rev-vdW-DF2, and RPBE has no dispersion, which can give a molecule a false barrier to landing. The model has only the film's own surface and buries free carbon only where a quantity says so, so it can miss the decomposition that ends a real window. It assumes that by-products never return, so that an uphill cycle can run, that a dose of Si or B limits itself, and that just one layer of a compound film can react in a cycle, and mixes freely. It also assumes that H and a co-reactant's own species don't crowd the precursor's, though in DFT's layers they do. Many windows rest on that, so a note gives rev-vdW-DF2's value with shared crowding where it differs. Each cycle has its own list of steps, whose choice can change a carbon-bearing precursor's growth hundreds of times, and decide whether there is any. A full layer can jam, since a step's products need their whole size in it, which can give a false lack of growth. Growth can be very sensitive to those sizes: making one residue 7% smaller cut one cycle's a hundredfold, and giving fragments that differ only in H their own sizes, in place of one, moved some onsets by over 200 K, in several functionals alike. Growth counts as the film's where it's near its composition, the precursor doesn't go on depositing with its residues, and no one foreign solid stays favoured, with over one atom a nm² of its foreign elements on the face, through all the doses (in unlimited growth, the precursor's) of the last cycle, or of most of the last ones where they swing. One usually is after some dose, so a real film may be impure. Growth doesn't count as self-limited where a longer dose of the precursor, or of a co-reactant with Al or Zn, was found to raise the deposit steeply, to several layers. All four functionals put every checked deposition from a halide, a carbonyl or RuO4 too far uphill, by about half of its enthalpy's mean size, so a lack of growth, or etching, may be false even where they agree. This model missed our pass mark against published processes (70% of each outcome right, and temperatures within 50 K, better than guessing their median and 75% in order). So did an earlier version, whose cases guided its changes. It ran at its own doses, on flat faces, and is fitted to no case, but wasn't built blind to any. Growth counted, self-limited or not, at any temperature that the paper tried, unless one foreign solid stayed favoured. The figures are rev-vdW-DF2's. Its new cases are too few for a pass. Of 6 processes that grew the metal, it grew it in 3, but all of those are just old cases with one more dose. In 6 that grew an oxide or a nitride, it grew no metal, but nothing else either. For 7 precursors, its temperatures of decomposition were a mean 219 K from the published ones (42% of the absolute temperature; +162 K with its sign), or 120 K (23%; +40 K) if their carbon can become graphite, against 85 K for guessing their median. Many of the published ones are only upper bounds, and one is disputed. On the old cases, which are no test of the changes, it grew the metal in 19 of the 24 that did (RPBE in 4, and rev-vdW-DF2 in 2 if every adsorbate crowds every other), and wrongly in 3 of the 11 that didn't. It was off by 78 K (16%; +58 K) in 18 lowest reported temperatures of growth, against 47 K for guessing, and by 267 K (50%; +255 K) in 8 of decomposition, or 126 K (24%; +37 K) with graphite, against 86 K. Temperatures outside 50 to 650 °C count as those ends, and without graphite 9 of the 15 precursors didn't decompose below 650 °C. Most of the processes that grew the metal burn the ligands of Ru, Rh or Ir, and none confirms the model's growth from a chloride, or of a silicide or an aluminide. The model also missed our pass mark on published processes for Co, Cu, Ni, Pt, W and four nitrides, with no silicide or aluminide among them. They were listed beforehand, but the model was then changed after runs on closely related cycles, and a few weren't calculated. In rev-vdW-DF2 it grew the metal in 13 of 15 that did (7 if every adsorbate crowds every other, and 4 in RPBE), though two of those were only a Cu precursor's own decomposition. The count stayed at 13 until more of nitrogen's steps were added, which made it 14, but that came after these results had been seen, so the gain is no test. It grew the metal in just 2 of 12 more that had been set aside as poorer tests. It grew a conducting nitride in 2 of 10 that did, and only from 450 °C. Of 28 that gave an oxide, another nitride or nothing, it wrongly grew the conductor in 11 (4 with that crowding), and nothing in 14. With O₂ or O₃ as the only co-reactant, all 12 processes of Co, Cu, Ni and W really gave oxides, but it gave the metal in 7. It was off by a mean 122 K (23% of the absolute temperature; +89 K with its sign) in 11 lowest reported temperatures of growth, most of all on the nitrides, against 79 K for guessing their median. In 11 temperatures of decomposition, many only bounds and none on Cu or Ni, it was off by 264 K (51%; +264 K), or 135 K (26%; +84 K) with graphite, against 66 K. Those figures count as 650 °C the 2 that didn't grow below that, and the 7 that didn't decompose (1 with graphite)."], "members": [{"member": "W((CH3)3CN)2(N(CH3)2)2", "note": "None up to 923 K in rev-vdW-DF2, r²SCAN+rVV10, optB88-vdW and RPBE. The precursor's carbon has no sink in the model's main runs, so any that stays shuts the face, and limits the growth by assumption. A lack of deposition by the precursor alone, or a window's upper end, is therefore no sign that it's stable. In the other limit, if its carbon can also become graphite with no barrier, which may be too easy, the precursor alone first goes on depositing at 450 °C in rev-vdW-DF2. Only bare C atoms and chains become graphite, so any other fragments can jam the face, and delay that by over 100 K."}, {"member": "WBr5", "note": "None up to 923 K in RPBE. With shared crowding, none. The cycles already deposit from 523 K in rev-vdW-DF2 (solid WB), 573 K in r²SCAN+rVV10 (solid W2B), 498 K in optB88-vdW (solid W2B) and 473 K in RPBE (solid WB), and only the favouring of that solid keeps this from counting. How much of it would form wasn't calculated. WBr4 (which is assumed to be as volatile as WCl4) leaves as fast as its vapour pressure in the model allows at 150 °C in rev-vdW-DF2; 175 to 225 °C in optB88-vdW. That rate is an upper bound, and the pressure can be several powers of ten off, so any etching, onset or end of growth there is unsure.", "rev-vdW-DF2": 823.0, "r²SCAN+rVV10": 823.0, "optB88-vdW": 723.0}, {"member": "WCl5", "note": "With shared crowding, 698 K. The cycles already deposit from 348 K in rev-vdW-DF2 (solid WB) and 348 K in optB88-vdW (solid WB), and only the favouring of that solid keeps this from counting. How much of it would form wasn't calculated. At 300 °C rev-vdW-DF2 favours solid WCl3 after WCl5, by 0.13 eV an atom; and B after B2H6, by 2.45 eV an atom. The model keeps such atoms on top, for another dose to remove, so a real film may be less pure, or that solid. WCl4 leaves as fast as its vapour pressure in the model allows at 125 to 175 °C in rev-vdW-DF2; 75 to 125 °C in r²SCAN+rVV10; 150 to 200 °C in optB88-vdW. That rate is an upper bound, and the pressure can be several powers of ten off, so any etching, onset or end of growth there is unsure.", "rev-vdW-DF2": 448.0, "r²SCAN+rVV10": 523.0, "optB88-vdW": 448.0, "RPBE": 523.0}, {"member": "WCl6", "note": "With shared crowding, 598 K. At 300 °C rev-vdW-DF2 favours solid WCl3 after WCl6, by 0.21 eV an atom; and B after B2H6, by 2.45 eV an atom. The model keeps such atoms on top, for another dose to remove, so a real film may be less pure, or that solid. WCl5 leaves as fast as its vapour pressure in the model allows at 50 to 100 °C in optB88-vdW. That rate is an upper bound, and the pressure can be several powers of ten off, so any etching, onset or end of growth there is unsure.", "rev-vdW-DF2": 473.0, "r²SCAN+rVV10": 573.0, "optB88-vdW": 473.0, "RPBE": 448.0}, {"member": "WF6", "note": "With shared crowding, none. The cycles already deposit from 423 K in rev-vdW-DF2 (solid WB), 448 K in r²SCAN+rVV10 (solid WB), 423 K in optB88-vdW (solid WB) and 423 K in RPBE (solid WB), and only the favouring of that solid keeps this from counting. How much of it would form wasn't calculated. At 350 °C rev-vdW-DF2 favours solid B after B2H6, by 2.73 eV an atom. The model keeps such atoms on top, for another dose to remove, so a real film may be less pure, or that solid.", "rev-vdW-DF2": 548.0, "r²SCAN+rVV10": 573.0, "optB88-vdW": 523.0, "RPBE": 523.0}, {"member": "WO2Cl2", "note": "None up to 923 K in rev-vdW-DF2, r²SCAN+rVV10, optB88-vdW and RPBE. In rev-vdW-DF2 WO2Cl2's dose is over 10,000 times its vapour pressure at 50 °C, so it would probably just condense there. The model doesn't let it, so any growth there may be false. Near or below the simulated amounts of O*, DFT's layers rebuild the face or react, so their saturation is unsure, and a real face may go on reacting."}, {"member": "WOCl4", "note": "With shared crowding, 798 K. The cycles already deposit from 348 K in rev-vdW-DF2 (solid WB) and 348 K in optB88-vdW (solid B2O3), and only the favouring of that solid keeps this from counting. How much of it would form wasn't calculated. At 275 °C rev-vdW-DF2 favours solid WCl3 after WOCl4, by 0.14 eV an atom; and B after B2H6, by 2.01 eV an atom. The model keeps such atoms on top, for another dose to remove, so a real film may be less pure, or that solid. WCl4 or WO2Cl2 or WOCl3 leaves as fast as its vapour pressure in the model allows at 125 to 175 °C in rev-vdW-DF2; 75 to 100 °C in r²SCAN+rVV10; 75 to 100 and 150 to 200 °C in optB88-vdW. That rate is an upper bound, and the pressure can be several powers of ten off, so any etching, onset or end of growth there is unsure.", "rev-vdW-DF2": 398.0, "r²SCAN+rVV10": 698.0, "optB88-vdW": 373.0, "RPBE": 523.0}, {"member": "WOF4", "note": "With shared crowding, none. The cycles already deposit from 448 K in rev-vdW-DF2 (solid WB2), 498 K in r²SCAN+rVV10 (solid B2O3), 448 K in optB88-vdW (solid B6O) and 448 K in RPBE (solid WB), and only the favouring of that solid keeps this from counting. How much of it would form wasn't calculated. At 350 °C rev-vdW-DF2 favours solid B after B2H6, by 2.73 eV an atom. The model keeps such atoms on top, for another dose to remove, so a real film may be less pure, or that solid. WO2F2 leaves as fast as its vapour pressure in the model allows at 200 to 250 °C in r²SCAN+rVV10; 175 to 200 °C in optB88-vdW. That rate is an upper bound, and the pressure can be several powers of ten off, so any etching, onset or end of growth there is unsure. Near or below the simulated amounts of O*, DFT's layers rebuild the face or react, so their saturation is unsure, and a real face may go on reacting.", "rev-vdW-DF2": 573.0, "r²SCAN+rVV10": 598.0, "optB88-vdW": 548.0, "RPBE": 548.0}], "agreement": {"margin": 25.0, "all methods but RPBE": {"on_each_member's_sign": {"agree": 6, "disagree": 0}, "on_each_pair's_order": {"agree": 7, "disagree": 4, "too_close_to_tell": 4}}, "all methods": {"on_each_member's_sign": {"agree": 6, "disagree": 0}, "on_each_pair's_order": {"agree": 5, "disagree": 5, "too_close_to_tell": 5}}, "r²SCAN+rVV10 against rev-vdW-DF2": {"on_each_member's_sign": {"agree": 6, "disagree": 0}, "on_each_pair's_order": {"agree": 7, "disagree": 4, "too_close_to_tell": 4}, "mean_difference": 87.5, "mean_absolute_difference_as_percent_of_the_mean_size": 16.1, "mean_absolute_difference_in_changes_between_members_as_percent_of_their_mean_size": 68.9}, "optB88-vdW against rev-vdW-DF2": {"on_each_member's_sign": {"agree": 6, "disagree": 0}, "on_each_pair's_order": {"agree": 13, "disagree": 0, "too_close_to_tell": 2}, "mean_difference": -29.2, "mean_absolute_difference_as_percent_of_the_mean_size": 5.4, "mean_absolute_difference_in_changes_between_members_as_percent_of_their_mean_size": 22.3}, "RPBE against rev-vdW-DF2": {"on_each_member's_sign": {"agree": 5, "disagree": 0}, "on_each_pair's_order": {"agree": 2, "disagree": 1, "too_close_to_tell": 7}, "mean_difference": 25.0, "mean_absolute_difference_as_percent_of_the_mean_size": 11.3, "mean_absolute_difference_in_changes_between_members_as_percent_of_their_mean_size": 88.9}}}, {"quantity": "the width of the film's window of self-limited growth up to 400 °C, in K (25 for each temperature in it)", "methods_and_checks": ["Our own mean-field simulations of thermal ALD on one face of the film, every 25 °C from 50 to 650 °C, with rate constants from plane-wave DFT: rev-vdW-DF2's structures and vibrations, and each functional's single points. Doses are 10 Pa of the precursor for 2 s and 100 Pa of each co-reactant for 10 s. optB88-vdW is close kin to rev-vdW-DF2, and RPBE has no dispersion, which can give a molecule a false barrier to landing. The model has only the film's own surface and buries free carbon only where a quantity says so, so it can miss the decomposition that ends a real window. It assumes that by-products never return, so that an uphill cycle can run, that a dose of Si or B limits itself, and that just one layer of a compound film can react in a cycle, and mixes freely. It also assumes that H and a co-reactant's own species don't crowd the precursor's, though in DFT's layers they do. Many windows rest on that, so a note gives rev-vdW-DF2's value with shared crowding where it differs. Each cycle has its own list of steps, whose choice can change a carbon-bearing precursor's growth hundreds of times, and decide whether there is any. A full layer can jam, since a step's products need their whole size in it, which can give a false lack of growth. Growth can be very sensitive to those sizes: making one residue 7% smaller cut one cycle's a hundredfold, and giving fragments that differ only in H their own sizes, in place of one, moved some onsets by over 200 K, in several functionals alike. Growth counts as the film's where it's near its composition, the precursor doesn't go on depositing with its residues, and no one foreign solid stays favoured, with over one atom a nm² of its foreign elements on the face, through all the doses (in unlimited growth, the precursor's) of the last cycle, or of most of the last ones where they swing. One usually is after some dose, so a real film may be impure. Growth doesn't count as self-limited where a longer dose of the precursor, or of a co-reactant with Al or Zn, was found to raise the deposit steeply, to several layers. All four functionals put every checked deposition from a halide, a carbonyl or RuO4 too far uphill, by about half of its enthalpy's mean size, so a lack of growth, or etching, may be false even where they agree. This model missed our pass mark against published processes (70% of each outcome right, and temperatures within 50 K, better than guessing their median and 75% in order). So did an earlier version, whose cases guided its changes. It ran at its own doses, on flat faces, and is fitted to no case, but wasn't built blind to any. Growth counted, self-limited or not, at any temperature that the paper tried, unless one foreign solid stayed favoured. The figures are rev-vdW-DF2's. Its new cases are too few for a pass. Of 6 processes that grew the metal, it grew it in 3, but all of those are just old cases with one more dose. In 6 that grew an oxide or a nitride, it grew no metal, but nothing else either. For 7 precursors, its temperatures of decomposition were a mean 219 K from the published ones (42% of the absolute temperature; +162 K with its sign), or 120 K (23%; +40 K) if their carbon can become graphite, against 85 K for guessing their median. Many of the published ones are only upper bounds, and one is disputed. On the old cases, which are no test of the changes, it grew the metal in 19 of the 24 that did (RPBE in 4, and rev-vdW-DF2 in 2 if every adsorbate crowds every other), and wrongly in 3 of the 11 that didn't. It was off by 78 K (16%; +58 K) in 18 lowest reported temperatures of growth, against 47 K for guessing, and by 267 K (50%; +255 K) in 8 of decomposition, or 126 K (24%; +37 K) with graphite, against 86 K. Temperatures outside 50 to 650 °C count as those ends, and without graphite 9 of the 15 precursors didn't decompose below 650 °C. Most of the processes that grew the metal burn the ligands of Ru, Rh or Ir, and none confirms the model's growth from a chloride, or of a silicide or an aluminide. The model also missed our pass mark on published processes for Co, Cu, Ni, Pt, W and four nitrides, with no silicide or aluminide among them. They were listed beforehand, but the model was then changed after runs on closely related cycles, and a few weren't calculated. In rev-vdW-DF2 it grew the metal in 13 of 15 that did (7 if every adsorbate crowds every other, and 4 in RPBE), though two of those were only a Cu precursor's own decomposition. The count stayed at 13 until more of nitrogen's steps were added, which made it 14, but that came after these results had been seen, so the gain is no test. It grew the metal in just 2 of 12 more that had been set aside as poorer tests. It grew a conducting nitride in 2 of 10 that did, and only from 450 °C. Of 28 that gave an oxide, another nitride or nothing, it wrongly grew the conductor in 11 (4 with that crowding), and nothing in 14. With O₂ or O₃ as the only co-reactant, all 12 processes of Co, Cu, Ni and W really gave oxides, but it gave the metal in 7. It was off by a mean 122 K (23% of the absolute temperature; +89 K with its sign) in 11 lowest reported temperatures of growth, most of all on the nitrides, against 79 K for guessing their median. In 11 temperatures of decomposition, many only bounds and none on Cu or Ni, it was off by 264 K (51%; +264 K), or 135 K (26%; +84 K) with graphite, against 66 K. Those figures count as 650 °C the 2 that didn't grow below that, and the 7 that didn't decompose (1 with graphite)."], "members": [{"member": "W((CH3)3CN)2(N(CH3)2)2", "note": "The precursor's carbon has no sink in the model's main runs, so any that stays shuts the face, and limits the growth by assumption. A lack of deposition by the precursor alone, or a window's upper end, is therefore no sign that it's stable. In the other limit, if its carbon can also become graphite with no barrier, which may be too easy, the precursor alone first goes on depositing at 450 °C in rev-vdW-DF2. Only bare C atoms and chains become graphite, so any other fragments can jam the face, and delay that by over 100 K.", "rev-vdW-DF2": 0.0, "r²SCAN+rVV10": 0.0, "optB88-vdW": 0.0, "RPBE": 0.0}, {"member": "WBr5", "note": "WBr4 (which is assumed to be as volatile as WCl4) leaves as fast as its vapour pressure in the model allows at 150 °C in rev-vdW-DF2; 175 to 225 °C in optB88-vdW. That rate is an upper bound, and the pressure can be several powers of ten off, so any etching, onset or end of growth there is unsure.", "rev-vdW-DF2": 0.0, "r²SCAN+rVV10": 0.0, "optB88-vdW": 0.0, "RPBE": 0.0}, {"member": "WCl5", "note": "With shared crowding, 0 K. At 300 °C rev-vdW-DF2 favours solid WCl3 after WCl5, by 0.13 eV an atom; and B after B2H6, by 2.45 eV an atom. The model keeps such atoms on top, for another dose to remove, so a real film may be less pure, or that solid. WCl4 leaves as fast as its vapour pressure in the model allows at 125 to 175 °C in rev-vdW-DF2; 75 to 125 °C in r²SCAN+rVV10; 150 to 200 °C in optB88-vdW. That rate is an upper bound, and the pressure can be several powers of ten off, so any etching, onset or end of growth there is unsure.", "rev-vdW-DF2": 250.0, "r²SCAN+rVV10": 175.0, "optB88-vdW": 250.0, "RPBE": 175.0}, {"member": "WCl6", "note": "With shared crowding, 75 K. At 300 °C rev-vdW-DF2 favours solid WCl3 after WCl6, by 0.21 eV an atom; and B after B2H6, by 2.45 eV an atom. The model keeps such atoms on top, for another dose to remove, so a real film may be less pure, or that solid. WCl5 leaves as fast as its vapour pressure in the model allows at 50 to 100 °C in optB88-vdW. That rate is an upper bound, and the pressure can be several powers of ten off, so any etching, onset or end of growth there is unsure.", "rev-vdW-DF2": 225.0, "r²SCAN+rVV10": 125.0, "optB88-vdW": 225.0, "RPBE": 250.0}, {"member": "WF6", "note": "With shared crowding, 0 K. At 350 °C rev-vdW-DF2 favours solid B after B2H6, by 2.73 eV an atom. The model keeps such atoms on top, for another dose to remove, so a real film may be less pure, or that solid.", "rev-vdW-DF2": 150.0, "r²SCAN+rVV10": 125.0, "optB88-vdW": 175.0, "RPBE": 175.0}, {"member": "WO2Cl2", "note": "In rev-vdW-DF2 WO2Cl2's dose is over 10,000 times its vapour pressure at 50 °C, so it would probably just condense there. The model doesn't let it, so any growth there may be false. Near or below the simulated amounts of O*, DFT's layers rebuild the face or react, so their saturation is unsure, and a real face may go on reacting.", "rev-vdW-DF2": 0.0, "r²SCAN+rVV10": 0.0, "optB88-vdW": 0.0, "RPBE": 0.0}, {"member": "WOCl4", "note": "With shared crowding, 0 K. At 275 °C rev-vdW-DF2 favours solid WCl3 after WOCl4, by 0.14 eV an atom; and B after B2H6, by 2.01 eV an atom. The model keeps such atoms on top, for another dose to remove, so a real film may be less pure, or that solid. WCl4 or WO2Cl2 or WOCl3 leaves as fast as its vapour pressure in the model allows at 125 to 175 °C in rev-vdW-DF2; 75 to 100 °C in r²SCAN+rVV10; 75 to 100 and 150 to 200 °C in optB88-vdW. That rate is an upper bound, and the pressure can be several powers of ten off, so any etching, onset or end of growth there is unsure.", "rev-vdW-DF2": 300.0, "r²SCAN+rVV10": 0.0, "optB88-vdW": 325.0, "RPBE": 175.0}, {"member": "WOF4", "note": "With shared crowding, 0 K. At 350 °C rev-vdW-DF2 favours solid B after B2H6, by 2.73 eV an atom. The model keeps such atoms on top, for another dose to remove, so a real film may be less pure, or that solid. WO2F2 leaves as fast as its vapour pressure in the model allows at 200 to 250 °C in r²SCAN+rVV10; 175 to 200 °C in optB88-vdW. That rate is an upper bound, and the pressure can be several powers of ten off, so any etching, onset or end of growth there is unsure. Near or below the simulated amounts of O*, DFT's layers rebuild the face or react, so their saturation is unsure, and a real face may go on reacting.", "rev-vdW-DF2": 125.0, "r²SCAN+rVV10": 100.0, "optB88-vdW": 150.0, "RPBE": 150.0}], "agreement": {"margin": 25.0, "all methods but RPBE": {"on_each_member's_sign": {"agree": 4, "disagree": 0, "too_close_to_tell": 4}, "on_each_pair's_order": {"agree": 14, "disagree": 4, "too_close_to_tell": 10}}, "all methods": {"on_each_member's_sign": {"agree": 4, "disagree": 0, "too_close_to_tell": 4}, "on_each_pair's_order": {"agree": 12, "disagree": 5, "too_close_to_tell": 11}}, "r²SCAN+rVV10 against rev-vdW-DF2": {"on_each_member's_sign": {"agree": 4, "disagree": 0, "too_close_to_tell": 4}, "on_each_pair's_order": {"agree": 14, "disagree": 4, "too_close_to_tell": 10}, "mean_difference": -65.6, "mean_absolute_difference_as_percent_of_the_mean_size": 50.0, "mean_absolute_difference_in_changes_between_members_as_percent_of_their_mean_size": 69.8}, "optB88-vdW against rev-vdW-DF2": {"on_each_member's_sign": {"agree": 5, "disagree": 0, "too_close_to_tell": 3}, "on_each_pair's_order": {"agree": 23, "disagree": 0, "too_close_to_tell": 5}, "mean_difference": 9.38, "mean_absolute_difference_as_percent_of_the_mean_size": 7.1, "mean_absolute_difference_in_changes_between_members_as_percent_of_their_mean_size": 9.3}, "RPBE against rev-vdW-DF2": {"on_each_member's_sign": {"agree": 5, "disagree": 0, "too_close_to_tell": 3}, "on_each_pair's_order": {"agree": 17, "disagree": 1, "too_close_to_tell": 10}, "mean_difference": -15.6, "mean_absolute_difference_as_percent_of_the_mean_size": 26.2, "mean_absolute_difference_in_changes_between_members_as_percent_of_their_mean_size": 40.1}}}]}